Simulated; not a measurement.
{"material": "amorphous Si₅₄Mg₃₀Al₁₆ oxide", "family": "silicate, aluminate and oxynitride glasses", "design": {"Al": 16, "Mg": 30, "Sr": 0, "La": 0, "Y": 0, "Sc": 0, "Ta": 0, "Ti": 0, "nitrogen": 0}, "nominal_atomic_percent": {"Si": 20.61, "Mg": 11.45, "Al": 6.11, "O": 61.83}, "method": "One small cell of this glass, which a learned potential quenched from the melt. r²SCAN in the DFT code relaxed the atoms without spin, in a cell whose volume the potential had set, and HSE06 was run on the result. A gap lies between a cell's highest filled and lowest empty levels at Γ, so tail and defect states count. The formation energy is from the elements' crystals and O₂ and N₂ molecules, with no correction. The quench is many orders of magnitude faster than any real melt's, and the glass has no hydrogen or pores, so a deposited film may be denser or lighter. This composition may crystallise or unmix when it is really melted.", "check_against_measurements": "None of these values has been checked against measurements.", "atoms_in_the_cell": {"Al": 4, "Mg": 9, "O": 49, "Si": 17}, "shows_crystalline_order": false, "formation_energy_ev_per_atom": -2.927, "r2scan_gap_ev": 4.24, "hse06_gap_ev": 5.343, "relaxation": {"converged": true, "steps": 5, "energy_change_ev": -0.074, "largest_force_left_ev_per_angstrom": 0.07}, "structure_from_the_learned_potential": {"cubic_cell_side_angstrom": 10.171, "positions_angstrom": {"Al": [[9.521, 2.304, 1.128], [2.969, 8.973, 4.618], [6.887, 7.242, 3.026], [7.93, 6.541, 6.179]], "Mg": [[4.035, 7.657, 0.713], [9.469, 3.838, 9.053], [4.696, 0.821, 5.831], [7.447, 0.246, 10.072], [5.646, 3.958, 7.193], [9.003, 9.016, 7.847], [2.638, 3.4, 5.918], [6.103, 8.764, 7.975], [6.518, 2.836, 0.016]], "O": [[4.936, 7.0, 7.05], [1.847, 1.981, 7.436], [5.063, 2.042, 2.582], [4.162, 9.942, 1.391], [0.459, 2.226, 9.805], [4.641, 8.881, 9.337], [2.508, 1.389, 2.6], [0.67, 6.105, 3.309], [7.366, 4.796, 6.143], [10.167, 8.014, 1.694], [7.611, 0.295, 8.01], [7.952, 5.844, 2.922], [4.002, 4.713, 1.09], [5.454, 6.767, 2.018], [7.593, 8.489, 2.041], [8.704, 8.949, 9.851], [5.552, 9.288, 6.174], [4.221, 2.623, 5.013], [2.753, 10.01, 6.091], [5.615, 1.09, 9.839], [5.254, 3.953, 9.102], [8.462, 2.302, 6.189], [4.015, 7.59, 4.73], [0.196, 10.054, 6.984], [7.78, 2.946, 8.573], [2.106, 6.782, 7.062], [2.626, 3.536, 9.386], [9.283, 4.089, 4.379], [1.263, 1.649, 5.034], [1.541, 8.596, 3.757], [2.898, 0.881, 9.551], [6.678, 7.232, 4.85], [7.604, 7.674, 7.422], [5.037, 4.583, 3.448], [8.344, 6.472, 0.452], [4.188, 10.139, 3.98], [1.561, 3.628, 3.473], [7.953, 1.745, 0.855], [0.249, 5.079, 8.057], [6.853, 2.975, 4.266], [10.136, 1.728, 2.614], [3.807, 4.696, 6.839], [9.227, 4.099, 0.975], [6.622, 4.501, 1.253], [2.495, 7.242, 1.666], [3.629, 6.045, 9.103], [5.942, 2.025, 6.897], [1.258, 4.831, 5.624], [9.679, 6.675, 6.057]], "Si": [[8.137, 5.208, 1.458], [8.748, 8.001, 0.972], [0.717, 5.907, 6.8], [1.249, 7.492, 2.597], [5.257, 5.152, 1.971], [5.286, 3.038, 3.879], [1.935, 2.11, 9.1], [4.319, 0.178, 9.964], [7.463, 1.812, 7.43], [8.017, 3.554, 5.232], [1.284, 2.015, 3.427], [3.568, 6.171, 7.452], [3.995, 0.803, 2.638], [5.3, 7.807, 5.632], [1.396, 0.693, 6.407], [0.575, 4.747, 4.122], [3.872, 4.502, 9.666]]}}, "structure_relaxed_by_dft": {"cubic_cell_side_angstrom": 10.171, "positions_angstrom": {"Al": [[9.515, 2.296, 1.141], [2.947, 8.972, 4.629], [6.895, 7.246, 3.037], [7.945, 6.554, 6.175]], "Mg": [[4.029, 7.677, 0.728], [9.462, 3.862, 9.055], [4.711, 0.812, 5.832], [7.434, 0.234, 10.133], [5.681, 3.963, 7.216], [9.008, 9.058, 7.884], [2.652, 3.395, 5.893], [6.145, 8.787, 7.968], [6.522, 2.84, 0.002]], "O": [[4.933, 6.988, 7.037], [1.871, 1.995, 7.427], [5.069, 2.017, 2.58], [4.145, 9.937, 1.39], [0.456, 2.219, 9.796], [4.686, 8.891, 9.362], [2.495, 1.373, 2.6], [0.687, 6.093, 3.302], [7.382, 4.809, 6.126], [10.15, 8.008, 1.707], [7.592, 0.316, 8.037], [7.948, 5.848, 2.923], [3.993, 4.753, 1.083], [5.451, 6.775, 2.034], [7.569, 8.491, 2.025], [8.685, 8.951, 9.865], [5.567, 9.283, 6.18], [4.222, 2.59, 4.992], [2.767, 10.015, 6.1], [5.612, 1.109, 9.848], [5.251, 3.961, 9.107], [8.449, 2.307, 6.198], [4.003, 7.591, 4.722], [0.22, 10.055, 7.012], [7.751, 2.992, 8.552], [2.107, 6.771, 7.026], [2.629, 3.533, 9.391], [9.295, 4.074, 4.375], [1.264, 1.632, 5.032], [1.521, 8.59, 3.778], [2.905, 0.877, 9.537], [6.67, 7.241, 4.853], [7.635, 7.673, 7.433], [5.025, 4.569, 3.439], [8.349, 6.462, 0.448], [4.189, 10.112, 3.978], [1.557, 3.612, 3.461], [7.947, 1.761, 0.85], [0.264, 5.079, 8.047], [6.85, 2.971, 4.269], [10.117, 1.7, 2.624], [3.823, 4.672, 6.836], [9.22, 4.097, 0.988], [6.614, 4.503, 1.245], [2.491, 7.273, 1.67], [3.61, 6.047, 9.077], [5.93, 2.025, 6.906], [1.273, 4.812, 5.615], [9.69, 6.658, 6.02]], "Si": [[8.134, 5.208, 1.459], [8.734, 7.992, 0.977], [0.718, 5.89, 6.778], [1.242, 7.503, 2.599], [5.257, 5.166, 1.97], [5.284, 3.026, 3.863], [1.934, 2.109, 9.098], [4.329, 0.189, 9.973], [7.45, 1.823, 7.442], [8.026, 3.551, 5.231], [1.267, 2.001, 3.427], [3.56, 6.154, 7.421], [3.987, 0.788, 2.647], [5.284, 7.808, 5.625], [1.406, 0.695, 6.413], [0.587, 4.743, 4.115], [3.869, 4.52, 9.658]]}}, "run_times": ["a learned potential's quench at 7 K/ps in LAMMPS, 4 melts to a run, 4 runs (398 to 401 atoms): 3,925 to 5,090 s each on 4 vCPUs (AMD EPYC).", "a learned potential's quench of 6 small cells in LAMMPS (79 atoms): 285 s on 4 vCPUs (AMD EPYC).", "r²SCAN relaxation, 6 runs (79 to 81 atoms): 26 to 62 s each on 16 vCPUs (Intel Xeon).", "r²SCAN single point, 6 runs (79 to 81 atoms): 8 to 13 s each on 16 vCPUs (Intel Xeon).", "HSE06 single point, 6 runs (79 to 81 atoms): 21 to 46 s each on 16 vCPUs (Intel Xeon)."]}